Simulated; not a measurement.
{"formula": "NaAcTe2", "space_group": "R-3m", "property": "Bader charges", "method": {"name": "r²SCAN+rVV10, with Bader's analysis of the density", "program": "our DFT code", "known_error": "In our tests on over 100 crystals, our DFT code's and VASP's mean charges of an element differed by 0.01 e in the median, and by about 0.3 e at most, in perchlorates, where our DFT code's match a calculation with all the electrons."}, "notes": ["A Bader charge is not an oxidation state: in a salt it's usually smaller, and in an alloy it also counts how the atoms share the space.", "Our own script averages the atoms' charges, and gives any maximum of the density on a bond between two like atoms of a non-metal or metalloid to those atoms.", "The values leave out spin–orbit coupling.", "The remaining notes are on the crystal's structure and ground state.", "The gap in r²SCAN+rVV10 is typically 20 to 30% too narrow, by our tests.", "With spin–orbit coupling a gap in r²SCAN+rVV10 is usually too narrow, so it needn't be nearer the real one than the gap without."], "structure": {"cell": {"a": 4.748, "c": 22.317}, "sites": [["Na", "3a", 0, 0, 0], ["Ac", "3b", 0, 0, 0.5], ["Te", "6c", 0, 0, 0.2511]], "relaxed_in": "r²SCAN+rVV10", "starting_structure": "a guess, made by putting other elements into a structure that a learned potential had relaxed, and scaling its cell"}, "values": {"mean_charges_e": {"Na": 0.86, "Ac": 1.91, "Te": -1.39}, "mean_basin_volumes_Å3": {"Na": 10.6, "Ac": 27.4, "Te": 53.6}}, "ground_state": {"method": "r²SCAN+rVV10", "program": "our DFT code", "energy_above_hull_meV_per_atom": 0, "magnetic_order": "none"}, "run_times": {"this_property": ["Our DFT code, r²SCAN+rVV10 single point with Bader charges (4 atoms, 256 k-points): 19 s on 4 vCPUs (Intel Xeon)."]}}